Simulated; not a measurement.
{"title": "Ar dissolved in CoAl, between its sites and at its vacancies", "series": ["Ar in intermetallic compounds, at vacancies", "Ar in intermetallic compounds, between the sites", "Light impurities in CoAl, at Al vacancies", "Light impurities in CoAl, at Co vacancies", "Light impurities in CoAl, between the sites"], "method": "Plane-wave PAW DFT in VASP 6.6.1, in a neutral periodic cell of the ideal crystal, of fixed size, with no spin–orbit coupling. The supercells have no spin, though PBEsol tested the guest's main structures for a moment. The learned potentials PET-MAD-S 1.6 and PET-OMat-S 1.0 proposed structures and shaped the optimiser's steps, and give none of the values. r²SCAN relaxed them with quicker settings: a coarse 2×2×2 k-mesh, a smearing of 0.2 eV, a cutoff of 400 eV, and softer PAW datasets, some with fewer semicore shells. Those also gave the guest's force constants, by central differences with the host held still. Its final energies are single points at 500 eV, with the recommended or harder datasets, on a 5×5×5 mesh in the coarse mesh's density (Harris's energy), extrapolated from a smearing of 0.1 eV to none. For those each structure was given any symmetry that it had within 0.1 Å, and stretched to those datasets' lattice, which was relaxed at 800 eV. r²SCAN+rVV10, PBEsol and RPBE gave single points at those structures on the coarse mesh, stretched to each one's own lattice (for r²SCAN+rVV10 only to first order, by the pressure), and take r²SCAN's correction for the mesh and its force constants. Each relaxed its own gases and elements.", "search": "Each potential relaxed the guest from starts all over the crystal and within 2.8 Å of each vacancy, and shook the lowest forms. Forms with a neighbour of another element in the vacancy, and the guest at that neighbour's site, were also sought. r²SCAN screened the unlike low ones by single points, and relaxed the likeliest. A lower form can be missed, and the guest meets no other defect or guest. Twenty random cases were searched again, harder and from another seed but with the same potentials. They gave no lower interstitial, and one trap that was 0.04 eV lower. ", "definitions": "A solution energy is that of putting one guest atom in the crystal, in the lowest form found, and is positive where that costs energy. It's static unless it has the zero-point energies, of the guest and the gas alone. At a vacancy the guest may take the empty site or lie beside it, and the removed atom joins its own pure element (face-centred cubic Al; hexagonal close-packed Co), so those energies are lower in a crystal that is poor in that element, and the sites are not for one equilibrium. A binding energy is that gained when an interstitial guest meets a vacancy that is already there. A solubility is the guests per host atom in equilibrium with 1 bar of each named gas, for an ideal gas and guests that don't meet. Above about −2 it only says how far the guest's activity must fall for the solution to be dilute, and any compound that the guest forms with the host would cap it. Values at a temperature count the guest's own harmonic vibrations and its equivalent places, but not the host's vibrations, expansion, melting or changes of phase, which can be worth a decade or two. A relaxation volume is the defect's swelling of the crystal at a fixed shape: the rise in the cell's pressure times its volume, over the bulk modulus for an even scaling of the perfect crystal. A free crystal's can differ much where the crystal is anisotropic or its atoms shift under pressure, and a small one even in sign. The strain energy is roughly what the even swelling would release, and hasn't been taken off.", "known_errors": "We found no sound measurement for this sort of guest and host, so these values are unchecked. In tests, a still finer mesh moved solution and binding energies by up to 0.07 eV (6%) in eight cases, harder datasets at 600 eV by up to 0.04 eV (1%) in six, and a self-consistent density moved five solution energies by up to 0.03 eV (1%). Seventeen metals' vacancies were within 3% of a second program's. The fine mesh's own correction can be 0.6 eV (20 to 60%), so the other methods, which borrow it, aren't wholly independent. The cell's size wasn't tested. Relaxation volumes come from the coarse mesh, and were up to 12% off for five interstitials, and probably about 20% for copper's vacancy, though one doubtful test gave 50%.", "doubts": ["In tests with spin in another program, r²SCAN gave this crystal moments, alone or around a vacancy, which are probably an error of that functional. These runs leave them out.", "Some of these results are doubtful; see the notes after them."], "host": {"name": "CoAl", "structure": "CsCl type", "space_group": "Pm-3m (221)", "r²SCAN lattice constants, Å": [2.822, 2.822, 2.822], "r²SCAN bulk modulus, under a uniform stretch with no relaxation, GPa": 198, "supercell": "108 sites, about 12 Å or more from their images", "formation energy, eV per atom": {"r²SCAN": -0.57, "r²SCAN+rVV10": -0.56, "PBEsol": -0.63, "RPBE": -0.58}, "r²SCAN mean Bader charges, e": {"Co": -2.05, "Al": 2.05}}, "forms": {"as an interstitial": {"solution energy, eV": {"from Ar gas": {"static": {"r²SCAN": 14.11, "r²SCAN+rVV10": 13.98, "PBEsol": 12.73, "RPBE": 13.21}, "with zero-point energies": {"r²SCAN": 14.18, "r²SCAN+rVV10": 14.05, "PBEsol": 12.8, "RPBE": 13.28}}}, "agreement": "r²SCAN, r²SCAN+rVV10, PBEsol and RPBE put the static solution energy from Ar gas from 12.73 to 14.11 eV, a spread of 10% of r²SCAN's value.", "log₁₀ of the solubility in this form": {"under Ar": {"100 °C": {"r²SCAN": -197.6, "r²SCAN+rVV10": -195.8, "PBEsol": -179.0, "RPBE": -185.5}, "400 °C": {"r²SCAN": -112.4, "r²SCAN+rVV10": -111.5, "PBEsol": -102.1, "RPBE": -105.7}, "800 °C": {"r²SCAN": -72.9, "r²SCAN+rVV10": -72.3, "PBEsol": -66.5, "RPBE": -68.7}}}, "r²SCAN's lowest form": {"form": "The guest lies 1.52 Å from the nearest site, which is one of Co.", "guest's nearest atoms' distances, Å": {"Co": [1.98, 1.98], "Al": [2.12, 2.12, 2.57, 2.57]}, "guest's Bader charge, e": -0.68, "guest's Bader volume, Å³": 12.8, "quanta of the guest's vibrations, meV": [40, 41, 54], "relaxation volume, Å³": 27.6, "strain energy of the fixed cell, eV": 0.39, "atoms around the guest (x y z from it, Å)": "Co 1.85 0.00 -0.71; Co -1.85 0.00 -0.71; Al 0.00 1.82 1.10; Al 0.00 -1.82 1.10; Al 0.00 1.49 -2.09; Al 0.00 -1.49 -2.09; Co -1.44 0.00 2.31; Co 1.44 0.00 2.31; Co -1.42 -2.82 -0.57; Co 1.42 2.82 -0.57; Co -1.42 2.82 -0.57; Co 1.42 -2.82 -0.57; Al -2.86 -1.44 0.88; Al 2.86 1.44 0.88; Al 2.86 -1.44 0.88; Al -2.86 1.44 0.88"}}, "at the Al vacancy": {"lone vacancy's formation energy, eV": {"r²SCAN": 3.24, "r²SCAN+rVV10": 3.32, "PBEsol": 3.2, "RPBE": 2.81}, "solution energy, with the making of the vacancy, eV": {"from Ar gas": {"static": {"r²SCAN": 10.31, "r²SCAN+rVV10": 10.16, "PBEsol": 9.23, "RPBE": 9.6}, "with zero-point energies": {"r²SCAN": 10.34, "r²SCAN+rVV10": 10.19, "PBEsol": 9.27, "RPBE": 9.63}}}, "binding energy, eV": {"static": {"r²SCAN": 7.04, "r²SCAN+rVV10": 7.14, "PBEsol": 6.7, "RPBE": 6.42}, "with zero-point energies": {"r²SCAN": 7.07, "r²SCAN+rVV10": 7.17, "PBEsol": 6.73, "RPBE": 6.45}}, "agreement": "r²SCAN, r²SCAN+rVV10, PBEsol and RPBE put the static binding energy from 6.42 to 7.14 eV, a spread of 10% of r²SCAN's value.", "log₁₀ of the vacancies per host atom that would trap half of the guests": {"100 °C": {"r²SCAN": -95.1, "r²SCAN+rVV10": -96.5, "PBEsol": -90.6, "RPBE": -86.8}, "400 °C": {"r²SCAN": -52.7, "r²SCAN+rVV10": -53.5, "PBEsol": -50.2, "RPBE": -48.1}, "800 °C": {"r²SCAN": -33.1, "r²SCAN+rVV10": -33.6, "PBEsol": -31.5, "RPBE": -30.2}}, "in r²SCAN": {"form": "The guest is on a site of Al, 0.0 Å from its centre.", "guest's nearest atoms' distances, Å": {"Co": [2.55, 2.55, 2.55, 2.55, 2.55, 2.55, 2.55, 2.55], "Al": [2.87, 2.87, 2.87, 2.87, 2.87, 2.87]}, "guest's Bader charge, e": -0.26, "guest's Bader volume, Å³": 13.2, "quanta of the guest's vibrations, meV": [24, 24, 24], "relaxation volume, Å³": 10.3, "strain energy of the fixed cell, eV": 0.05, "atoms around the guest (x y z from it, Å)": "Co 1.47 -1.47 -1.47; Co -1.47 1.47 -1.47; Co 1.47 1.47 1.47; Co -1.47 -1.47 -1.47; Co 1.47 -1.47 1.47; Co -1.47 1.47 1.47; Co -1.47 -1.47 1.47; Co 1.47 1.47 -1.47; Al 0.00 -2.87 0.00; Al 0.00 0.00 2.87; Al -2.87 0.00 0.00; Al 0.00 0.00 -2.87; Al 2.87 0.00 0.00; Al 0.00 2.87 0.00"}}, "at the Co vacancy": {"lone vacancy's formation energy, eV": {"r²SCAN": 1.02, "r²SCAN+rVV10": 1.07, "PBEsol": 1.1, "RPBE": 0.94}, "solution energy, with the making of the vacancy, eV": {"from Ar gas": {"static": {"r²SCAN": 9.84, "r²SCAN+rVV10": 9.69, "PBEsol": 8.74, "RPBE": 9.16}, "with zero-point energies": {"r²SCAN": 9.88, "r²SCAN+rVV10": 9.73, "PBEsol": 8.78, "RPBE": 9.2}}}, "binding energy, eV": {"static": {"r²SCAN": 5.29, "r²SCAN+rVV10": 5.36, "PBEsol": 5.09, "RPBE": 4.99}, "with zero-point energies": {"r²SCAN": 5.32, "r²SCAN+rVV10": 5.39, "PBEsol": 5.12, "RPBE": 5.02}}, "agreement": "r²SCAN, r²SCAN+rVV10, PBEsol and RPBE put the static binding energy from 4.99 to 5.36 eV, a spread of 7% of r²SCAN's value.", "log₁₀ of the vacancies per host atom that would trap half of the guests": {"100 °C": {"r²SCAN": -71.5, "r²SCAN+rVV10": -72.4, "PBEsol": -68.8, "RPBE": -67.4}, "400 °C": {"r²SCAN": -39.6, "r²SCAN+rVV10": -40.1, "PBEsol": -38.1, "RPBE": -37.3}, "800 °C": {"r²SCAN": -24.8, "r²SCAN+rVV10": -25.1, "PBEsol": -23.9, "RPBE": -23.4}}, "in r²SCAN": {"form": "The guest is on a site of Co, 0.0 Å from its centre.", "guest's nearest atoms' distances, Å": {"Al": [2.57, 2.57, 2.57, 2.57, 2.57, 2.57, 2.57, 2.57], "Co": [2.9, 2.9, 2.9, 2.9, 2.9, 2.9]}, "guest's Bader charge, e": -0.54, "guest's Bader volume, Å³": 14.6, "quanta of the guest's vibrations, meV": [26, 26, 26], "relaxation volume, Å³": 14.8, "strain energy of the fixed cell, eV": 0.11, "atoms around the guest (x y z from it, Å)": "Al -1.48 1.48 1.48; Al 1.48 -1.48 1.48; Al -1.48 -1.48 -1.48; Al -1.48 -1.48 1.48; Al 1.48 1.48 -1.48; Al 1.48 1.48 1.48; Al -1.48 1.48 -1.48; Al 1.48 -1.48 -1.48; Co 0.00 0.00 2.90; Co -2.90 0.00 0.00; Co 0.00 -2.90 0.00; Co 0.00 2.90 0.00; Co 0.00 0.00 -2.90; Co 2.90 0.00 0.00"}}}, "notes_on_the_results": {"doubts": ["The fixed cell holds 0.39 eV of strain with the lowest interstitial, and in a larger one its energy would probably be lower by half of that or more."]}, "run_times": ["a perfect crystal, relaxed in r²SCAN in VASP, 4 runs (1 to 2 atoms): 50 to 189 s each on 32 vCPUs (AMD EPYC, Intel Xeon).", "a perfect crystal, relaxed in PBEsol in VASP, 3 runs (1 to 2 atoms): 21 to 140 s each on 32 vCPUs (AMD EPYC).", "a perfect crystal, relaxed in RPBE in VASP, 3 runs (1 to 2 atoms): 27 to 172 s each on 32 vCPUs (AMD EPYC).", "a perfect crystal, relaxed in r²SCAN+rVV10 in VASP, 3 runs (1 to 2 atoms): 52 to 237 s each on 32 vCPUs (AMD EPYC).", "a reference gas, relaxed in r²SCAN in VASP, with its vibrations (1 atoms): 55 s on 16 vCPUs (AMD EPYC).", "a reference gas, relaxed in PBEsol in VASP, with its vibrations (1 atoms): 25 s on 16 vCPUs (Intel Xeon).", "a reference gas, relaxed in RPBE in VASP, with its vibrations (1 atoms): 31 s on 16 vCPUs (AMD EPYC).", "a reference gas, relaxed in r²SCAN+rVV10 in VASP, with its vibrations (1 atoms): 80 s on 16 vCPUs (Intel Xeon).", "single points in r²SCAN and r²SCAN+rVV10 in VASP, with Bader charges by critic2, and r²SCAN's levels on the fine mesh, 8 runs (107 to 109 atoms): 1,360 to 11,653 s each on 32 vCPUs (AMD EPYC, Intel Xeon).", "a PBEsol single point in VASP, on the coarse mesh, 8 runs (107 to 109 atoms): 536 to 926 s each on 16 vCPUs (AMD EPYC, Intel Xeon).", "a RPBE single point in VASP, on the coarse mesh, 8 runs (107 to 109 atoms): 557 to 1,109 s each on 16 vCPUs (AMD EPYC, Intel Xeon).", "a search for forms and paths with the learned potential PET-MAD-S 1.6, which only proposes structures (109 atoms): 609 s on 8 vCPUs (AMD EPYC).", "a search for forms and paths with the learned potential PET-OMat-S 1.0, which only proposes structures (109 atoms): 652 s on 8 vCPUs (AMD EPYC).", "the choice of the next runs, with any further paths from the learned potential PET-MAD-S 1.6, 5 runs: 2 to 48 s each on 4 vCPUs (AMD EPYC, Intel Xeon).", "a r²SCAN single point in VASP, to screen a proposed structure, 10 runs (107 to 109 atoms): 776 to 1,576 s each on 16 vCPUs (AMD EPYC, Intel Xeon).", "a r²SCAN relaxation in VASP, with the guest's force constants, 6 runs (108 to 109 atoms): 1,824 to 10,615 s each on 32 vCPUs (AMD EPYC, Intel Xeon).", "a r²SCAN search for a saddle in VASP, with the guest's force constants and a descent to its ends, 4 runs (109 atoms): 2,001 to 4,291 s each on 32 vCPUs (AMD EPYC).", "PBEsol single points in VASP, with and without spin, 4 runs (108 to 109 atoms): 1,261 to 1,994 s each on 16 vCPUs (AMD EPYC).", "a search for single sites' forms with the learned potential PET-MAD-S 1.6, which only proposes structures, 2 runs (107 atoms): 185 to 326 s each on 4 vCPUs (AMD EPYC).", "a search for single sites' forms with the learned potential PET-OMat-S 1.0, which only proposes structures, 2 runs (107 atoms): 152 to 244 s each on 4 vCPUs (AMD EPYC).", "a r²SCAN relaxation in VASP, 3 runs (107 atoms): 760 to 1,330 s each on 32 vCPUs (AMD EPYC).", "a search for the guest's forms at a vacancy with the learned potential PET-MAD-S 1.6, which only proposes structures, 4 runs (108 atoms): 151 to 280 s each on 8 vCPUs (AMD EPYC).", "a search for the guest's forms at a vacancy with the learned potential PET-OMat-S 1.0, which only proposes structures, 2 runs (108 atoms): 91 to 109 s each on 8 vCPUs (AMD EPYC)."]}